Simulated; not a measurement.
{"property": "nucleation of a metal on a surface: a small cluster, flat against heaped", "metal": "Mg", "atoms": 2, "substrate": "Ru(0001), with a quarter layer of O in hcp hollows (2×2)", "series": ["Mg clusters on Ru(0001), with a quarter layer of O in hcp hollows (2×2), by the number of atoms", "Clusters of 2 atoms on Ru(0001), with a quarter layer of O in hcp hollows (2×2), by the metal", "Clusters of 2 Mg atoms, by the substrate"], "slab": "The slab was cut from the bulk crystal, with 4 atomic layers. The lowest 2 are held at the bulk's places. Its cell has 68 atoms.", "method": "Plane-wave PAW DFT, with a dipole correction, a 3×3 k-mesh and 0.15 eV of Gaussian smearing, from which the energies are extrapolated to none. r²SCAN+rVV10 (cutoff 570 eV) chose the structures. RPBE (510 eV) and PBEsol (510 eV) relaxed those again wherever they give a value, with no wider search. All are on r²SCAN+rVV10's lattice. In the DFT code each final energy had a search for lower electronic states with collinear spins, which doesn't try every magnetic order. There is no spin–orbit, zero-point or thermal term, and no vibrations were calculated. The free atom is in each method's lowest state, which needn't be the real atom's.", "search": "The learned potentials PET-MAD-S v1.6.0 and PET-OMat-S v1.0.0 (with D3) and a third one relaxed 350 random, grown and altered starts, and any that split or came within 4.3 Å of its periodic image was dropped. r²SCAN+rVV10 at 450 eV on a 2×2 k-mesh shifted off Γ began to relax 11 of their low structures, and went on with 2, of which 2 had the full settings. A potential also chose some of the relaxations' steps, but every structure here ends on DFT's own forces (at most 0.06 eV/Å, or 0.08 in the other relaxed methods).", "definitions": "A cluster is heaped if an atom sits on top of others, or stands over 1.2 Å above one and clearly further from the slab, so an upright one counts. Any other is called flat, and can be tilted, puckered or even three-dimensional. Either may be a saddle. One under which a bond of the slab has parted counts apart, as reacted. Reactions, alloying and defects weren't searched for. But for their difference, the energies are of the lower of flat and heaped, and a positive binding is a gain.", "known_errors": "This method missed our own marks against measurements. In r²SCAN+rVV10, dimers' binding on metals had a median error of 47% (0.09 eV; always guessing the measured median gives 34%), too strong in 6 of 14, with the right sign in 10 of 11 changes over 0.1 eV. Lone atoms' binding, nearly all on metals, had a median error of 26% (0.53 eV; always guessing the measured median gives 15%), too strong in 21 of 26, with the right sign in 48 of 62 changes over 0.1 eV. Whether the flat cluster of six is the lower gave the observed wetting in 50 of 59 pairs, and wrongly said 'wets' in 9 and 'does not wet' in 0, while guessing that metals alone are wetted gets 50. No nitride, silica or passivated face was among these. A search of twice the effort from another seed, on 25 random pairs of this sort, ended over 0.1 eV lower for 8 of 129 structures and as much higher for 1 (by at most 1.2 eV, or 11% of that one's binding against free atoms). It found 6 forms that the first hadn't, and missed 3. With a denser mesh (and a metal one layer thicker) or a wider sheet, the binding per atom of 12 clusters of four against free atoms moved by at most 0.09 eV (2%). Heaped less flat moved by at most 0.11 eV (10% of its mean size), but for one case whose new search missed the lowest heap, by 2.0 eV.", "doubts": ["Some of these results are doubtful; see the notes after them."], "energies_eV": {"binding per atom, against lone adatoms": {"r²SCAN+rVV10": 0.06, "RPBE": 0.07, "PBEsol": 0.02}, "binding of the last atom, against a lone adatom": {"r²SCAN+rVV10": 0.12, "RPBE": 0.14, "PBEsol": 0.04}, "energy per atom over the bulk metal": {"r²SCAN+rVV10": -0.76, "RPBE": -0.47, "PBEsol": -0.67}, "binding per atom, against free atoms": {"r²SCAN+rVV10": 2.57, "RPBE": 1.8, "PBEsol": 2.38}}, "agreement_on_the_sign": {"binding per atom, against lone adatoms": "too close to tell, as a value is within 0.04 eV of zero"}, "forms_not_found": {"heaped": "The potentials' search gave no heaped structure, so DFT tried none."}, "reacted_over_the_lowest_intact_in_r²SCAN+rVV10_eV": -0.54, "structures_in_r²SCAN+rVV10": {"surface_cell_ang": [[10.79, 0.0], [-5.39, 9.34]], "flat": {"shape": "a line", "raised_atoms": 0, "distances_between_neighbours_ang": [2.92], "each_atom's_nearest_in_the_slab_ang": ["O 1.97", "O 1.97"], "heights_over_the_clean_slab's_highest_atom_but_H_ang": [1.09, 1.09], "largest_move_of_a_slab_atom_but_H_ang": 0.17, "bader_charge_e": 2.64, "atoms'_Hirshfeld_moments_muB": [0.0, 0.0], "moment_of_the_cell_muB": 0.0, "work_function_eV": 3.72, "binding_within_the_cluster_lifted_off_and_frozen_eV": -0.03, "binding_of_that_frozen_cluster_to_the_slab_eV": 5.17, "distance_to_its_periodic_image_ang": 7.9, "atoms_from_its_middle_ang": ["Mg 1.46 0.00 0.00", "Mg -1.46 0.00 0.00"], "nearest_slab_atoms_ang": ["O 2.72 -1.20 -0.92", "O -2.72 -1.20 -0.92", "Ru -2.73 0.44 -2.27", "Ru 2.74 0.44 -2.27", "Ru 0.00 0.36 -2.26", "Ru 1.29 -2.02 -2.22", "Ru -1.29 -2.02 -2.22"]}, "reacted": {"shape": "a line", "distances_between_neighbours_ang": [3.66], "each_atom's_nearest_in_the_slab_ang": ["O 1.83, O 2.00", "O 1.83, O 2.00"], "heights_over_the_clean_slab's_highest_atom_but_H_ang": [1.12, 1.12], "slab_bonds_parted": {"O–Ru": 3}, "largest_move_of_a_slab_atom_but_H_ang": 3.35, "bader_charge_e": 3.29, "atoms'_Hirshfeld_moments_muB": [0.0, 0.0], "moment_of_the_cell_muB": 0.0, "work_function_eV": 3.37, "distance_to_its_periodic_image_ang": 7.1, "atoms_from_its_middle_ang": ["Mg -1.83 0.00 0.00", "Mg 1.83 0.00 0.00"], "nearest_slab_atoms_ang": ["O 0.00 -0.01 0.03", "O 2.68 -1.54 -0.96", "O -2.68 -1.54 -0.96", "Ru -2.75 0.06 -2.34", "Ru 2.75 0.06 -2.34", "Ru 0.00 0.05 -2.25", "Ru 1.28 -2.37 -2.24", "Ru -1.28 -2.37 -2.24", "Ru -1.38 2.36 -2.30", "Ru 1.38 2.36 -2.30"]}}, "lone_adatom": {"binding_against_the_free_atom_eV": {"r²SCAN+rVV10": 2.51, "RPBE": 1.73, "PBEsol": 2.36}, "in_r²SCAN+rVV10": {"each_atom's_nearest_in_the_slab_ang": ["O 1.99"], "heights_over_the_clean_slab's_highest_atom_but_H_ang": [1.0], "largest_move_of_a_slab_atom_but_H_ang": 0.17, "bader_charge_e": 1.36, "atoms'_Hirshfeld_moments_muB": [0.0], "moment_of_the_cell_muB": 0.0, "work_function_eV": 4.17}}, "free_atom's_unpaired_electrons": {"r²SCAN+rVV10": 0.0, "RPBE": 0.0, "PBEsol": 0.0}, "bulk_metal_cohesive_energy_eV": {"r²SCAN+rVV10": 1.82, "RPBE": 1.33, "PBEsol": 1.72}, "clean_slab_in_r²SCAN+rVV10": {"work_function_eV": 5.3}, "notes_on_the_results": {"doubts": ["With 2 Mg a reacted structure lies lower in r²SCAN+rVV10, so the intact ones that the energies use are only metastable.", "The clean slab is magnetic in r²SCAN+rVV10, which may be an artefact, and the energies there include whatever of that magnetism the metal quenches."]}, "run_times": ["relaxations with a learned potential, and not DFT, 5 runs (69 to 70 atoms): 1 to 9 s each on one shared H100.", "search for a cluster's structures on the learned potential PET-MAD-S v1.6.0, 2 runs (69 to 70 atoms): 119 to 224 s each on 8 vCPUs (Intel Xeon).", "search for a cluster's structures on the learned potential PET-OMat-S v1.0.0, 2 runs (69 to 70 atoms): 192 to 213 s each on 8 vCPUs (AMD EPYC, Intel Xeon).", "r²SCAN+rVV10 points of a first look at a cluster, in the DFT code, 8 runs (69 to 70 atoms): 10 to 15 s each on one H100.", "r²SCAN+rVV10 points of a first look at a cluster (first steps chosen on PET-MAD-S v1.6.0, corrected to them), in the DFT code, 4 runs (69 to 70 atoms): 18 to 23 s each on one H100.", "r²SCAN+rVV10 points of a first look at a cluster (first steps chosen on PET-OMat-S v1.0.0, corrected to them), in the DFT code, 7 runs (69 to 70 atoms): 16 to 22 s each on one H100.", "r²SCAN+rVV10 points that relax a cluster, with the search for lower states, in the DFT code, 2 runs (70 atoms): 83 to 113 s each on one H100.", "RPBE points that relax a cluster, with the search for lower states, in the DFT code (70 atoms): 27 s on one H100.", "PBEsol points that relax a cluster, with the search for lower states, in the DFT code (70 atoms): 28 s on one H100.", "r²SCAN+rVV10 single points of a cluster lifted off its slab, with the search for lower states, in the DFT code (2 atoms): 10 s on one H100.", "r²SCAN+rVV10 relaxation of a clean slab (68 atoms): 922 s on 16 vCPUs (AMD EPYC).", "test of whether clusters break a slab's bonds, on the learned potential PET-MAD-S v1.6.0 (72 atoms): 175 s on 4 vCPUs (AMD EPYC).", "test of whether clusters break a slab's bonds, on the learned potential PET-OMat-S v1.0.0 (72 atoms): 132 s on 4 vCPUs (AMD EPYC).", "drawing of a cluster's random starts, 14 runs (69 to 74 atoms): 3 to 4 s each on 4 vCPUs (AMD EPYC).", "r²SCAN+rVV10 points that relax a cluster (first steps chosen on PET-OMat-S v1.0.0, corrected to them), in the DFT code, 4 runs (69 atoms): 26 to 34 s each on one H100.", "r²SCAN+rVV10 points that relax a cluster, with the search for lower states (first steps chosen on PET-OMat-S v1.0.0, corrected to them), in the DFT code, 2 runs (69 atoms): 119 to 148 s each on one H100.", "RPBE relaxation of a clean slab, 2 runs (68 atoms): 31 to 399 s each on 16 vCPUs (AMD EPYC).", "RPBE points that relax a cluster, with the search for lower states (first steps chosen on PET-OMat-S v1.0.0, corrected to them), in the DFT code (69 atoms): 38 s on one H100.", "PBEsol relaxation of a clean slab, 2 runs (68 atoms): 29 to 449 s each on 16 vCPUs (AMD EPYC).", "PBEsol points that relax a cluster, with the search for lower states (first steps chosen on PET-OMat-S v1.0.0, corrected to them), in the DFT code (69 atoms): 34 s on one H100.", "r²SCAN+rVV10 single point of a clean slab, with the search for lower states, in the DFT code (68 atoms): 1,071 s on 16 vCPUs (AMD EPYC).", "r²SCAN+rVV10 states of a free atom in the DFT code (1 atoms): 65 s on 8 vCPUs (AMD EPYC).", "r²SCAN+rVV10 relaxation of a bulk metal in the DFT code (2 atoms): 13 s on 8 vCPUs (AMD EPYC).", "RPBE single point of a clean slab, with the search for lower states, in the DFT code (68 atoms): 249 s on 16 vCPUs (AMD EPYC).", "RPBE states of a free atom in the DFT code (1 atoms): 10 s on 8 vCPUs (AMD EPYC).", "RPBE relaxation of a bulk metal in the DFT code (2 atoms): 11 s on 8 vCPUs (AMD EPYC).", "PBEsol single point of a clean slab, with the search for lower states, in the DFT code (68 atoms): 247 s on 16 vCPUs (AMD EPYC).", "PBEsol states of a free atom in the DFT code (1 atoms): 8 s on 8 vCPUs (AMD EPYC).", "PBEsol relaxation of a bulk metal in the DFT code (2 atoms): 9 s on 8 vCPUs (AMD EPYC)."]}